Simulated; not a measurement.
{"series": "Selective deposition: each precursor on a layer of MeSO₃H [methanesulfonic acid] on amorphous SiO₂ with 4.1 OH per nm²", "what_changes": "the precursor", "about": "These values are gathered from the members' own records, and the series may have further members that aren't given here. A pair of members is compared in the methods that have both. The methods disagree on it if two put it in opposite orders, each by more than any stated margin, and it's otherwise too close to tell if one is within that margin. Signs are counted likewise. A percentage is null where the mean size is within the margin. Agreement between methods doesn't show that they're right.", "quantities": [{"quantity": "the whole precursor's adsorption energy on the full layer, in eV", "methods_and_checks": ["Plane-wave PAW DFT on slabs in the DFT code. Learned potentials proposed the structures, r²SCAN+rVV10 converged them, and any other method is a single point on those. Energies have no zero-point terms. Each member has the fastest of its searched reactions, by transition-state theory at 250 °C and 10 Pa, so the sort can change along the series. A product can fall back until its by-product leaves, or until a further step uses it up, which is assumed to take a second. An H atom that splits off an arriving molecule on a metal is assumed not to return. The layer is one packing in a small periodic cell, on an ideal slab, and a missing molecule repeats in every cell. A real layer has a range of gaps, and boundaries and dirt, and can spread aside to make room. A co-reactant can also change it, as by hydrolysing a silane's remaining ligands. So these numbers don't say whether a real film grows. No barrier in a layer has been checked against a measurement. Forty cases on layers were searched again, from another seed and with twice the effort. In r²SCAN+rVV10, 76 bound states moved by 0.06 eV on average (5% of the binding), and three were lower by 0.2 to 0.9 eV. 126 reactions' tops moved by 0.15 eV (13% of their mean distance from the gas's level): 12 were lower by 0.2 to 1.3 eV, and 14 higher by 0.2 to 1.0. So the fastest rate at 250 °C moved over a hundredfold on 17 of 75 faces. Both searches share their potentials and their rules for sites, and can miss the same path. These are calculated steps on ideal slabs, and no forecast of whether or where a film grows, even where the methods agree. A rule that we built on such steps called 22 of 50 published cases of selective deposition rightly (44%), where always saying “no selectivity” gets 25."], "members": [{"member": "Hf(NMe₂)₄ [tetrakis(dimethylamido)hafnium]", "r²SCAN+rVV10": -0.9, "rev-vdW-DF2": -0.73, "optB88-vdW": -1.09, "HSE06-D3(BJ)": -0.88, "ωB97M-V": -1.0}, {"member": "HfCl₄ [hafnium tetrachloride]", "r²SCAN+rVV10": -1.33, "rev-vdW-DF2": -0.99, "optB88-vdW": -1.27, "HSE06-D3(BJ)": -1.39, "ωB97M-V": -1.51}, {"member": "HfCp(NMe₂)₃ [(cyclopentadienyl)tris(dimethylamido)hafnium]", "r²SCAN+rVV10": -0.74, "rev-vdW-DF2": -0.68, "optB88-vdW": -0.99, "HSE06-D3(BJ)": -0.84, "ωB97M-V": -0.85}, {"member": "Mo(CO)₆ [hexacarbonylmolybdenum]", "r²SCAN+rVV10": -0.63, "rev-vdW-DF2": -0.49, "optB88-vdW": -0.78, "HSE06-D3(BJ)": -0.67, "ωB97M-V": -0.68}, {"member": "MoO₂Cl₂ [dichlorodioxomolybdenum]", "r²SCAN+rVV10": -0.63, "rev-vdW-DF2": -0.46, "optB88-vdW": -0.7, "HSE06-D3(BJ)": -0.71, "ωB97M-V": -0.68}, {"member": "Ru(EtCp)₂ [bis(ethylcyclopentadienyl)ruthenium]", "r²SCAN+rVV10": -0.78, "rev-vdW-DF2": -0.69, "optB88-vdW": -1.0, "HSE06-D3(BJ)": -0.84, "ωB97M-V": -0.87}, {"member": "Ru(tmm)(CO)₃ [tricarbonyl(trimethylenemethane)ruthenium]", "r²SCAN+rVV10": -0.67, "rev-vdW-DF2": -0.54, "optB88-vdW": -0.83, "HSE06-D3(BJ)": -0.68, "ωB97M-V": -0.72}, {"member": "RuO₄ [ruthenium tetroxide]", "r²SCAN+rVV10": -0.56, "rev-vdW-DF2": -0.4, "optB88-vdW": -0.59, "HSE06-D3(BJ)": -0.57}]}, {"quantity": "the energy of the fastest reaction's top on the full layer, from the reactants, in eV", "methods_and_checks": ["Plane-wave PAW DFT on slabs in the DFT code. Learned potentials proposed the structures, r²SCAN+rVV10 converged them, and any other method is a single point on those. Energies have no zero-point terms. Each member has the fastest of its searched reactions, by transition-state theory at 250 °C and 10 Pa, so the sort can change along the series. A product can fall back until its by-product leaves, or until a further step uses it up, which is assumed to take a second. An H atom that splits off an arriving molecule on a metal is assumed not to return. The layer is one packing in a small periodic cell, on an ideal slab, and a missing molecule repeats in every cell. A real layer has a range of gaps, and boundaries and dirt, and can spread aside to make room. A co-reactant can also change it, as by hydrolysing a silane's remaining ligands. So these numbers don't say whether a real film grows. No barrier in a layer has been checked against a measurement. Forty cases on layers were searched again, from another seed and with twice the effort. In r²SCAN+rVV10, 76 bound states moved by 0.06 eV on average (5% of the binding), and three were lower by 0.2 to 0.9 eV. 126 reactions' tops moved by 0.15 eV (13% of their mean distance from the gas's level): 12 were lower by 0.2 to 1.3 eV, and 14 higher by 0.2 to 1.0. So the fastest rate at 250 °C moved over a hundredfold on 17 of 75 faces. Both searches share their potentials and their rules for sites, and can miss the same path. These are calculated steps on ideal slabs, and no forecast of whether or where a film grows, even where the methods agree. A rule that we built on such steps called 22 of 50 published cases of selective deposition rightly (44%), where always saying “no selectivity” gets 25."], "members": [{"member": "Hf(NMe₂)₄ [tetrakis(dimethylamido)hafnium]", "note": "[CH₃O₃S]* + Hf(NMe₂)₄ → NMe₂* + [CH₃O₃S]Hf(NMe₂)₃, where the inhibitor's group is in square brackets.", "r²SCAN+rVV10": -0.19, "rev-vdW-DF2": 0.14, "optB88-vdW": -0.33, "HSE06-D3(BJ)": -0.06, "ωB97M-V": -0.43}, {"member": "HfCl₄ [hafnium tetrachloride]", "note": "[CH₃O₃S]* + HfCl₄ → Cl* + [CH₃O₃S]HfCl₃, where the inhibitor's group is in square brackets.", "r²SCAN+rVV10": 0.01, "rev-vdW-DF2": 0.28, "optB88-vdW": -0.02, "HSE06-D3(BJ)": -0.09, "ωB97M-V": -0.22}, {"member": "HfCp(NMe₂)₃ [(cyclopentadienyl)tris(dimethylamido)hafnium]", "note": "[CH₃O₃S]* + HfCp(NMe₂)₃ → NMe₂* + [CH₃O₃S]Hf(C₅H₅)(NMe₂)₂, where the inhibitor's group is in square brackets.", "r²SCAN+rVV10": 0.5, "rev-vdW-DF2": 0.75, "optB88-vdW": 0.3, "HSE06-D3(BJ)": 0.57, "ωB97M-V": 0.28}, {"member": "Mo(CO)₆ [hexacarbonylmolybdenum]", "note": "[CH₃O₃S]* + Mo(CO)₆ → [CH₃O₃S]Mo(CO)₅* + CO, where the inhibitor's group is in square brackets.", "r²SCAN+rVV10": 0.9, "rev-vdW-DF2": 1.06, "optB88-vdW": 0.72, "HSE06-D3(BJ)": 0.87, "ωB97M-V": 0.77}, {"member": "MoO₂Cl₂ [dichlorodioxomolybdenum]", "note": "[CH₃O₃S]* + MoO₂Cl₂ → Cl* + [CH₃O₃S]MoO₂Cl, where the inhibitor's group is in square brackets.", "r²SCAN+rVV10": 0.89, "rev-vdW-DF2": 1.04, "optB88-vdW": 0.85, "HSE06-D3(BJ)": 0.91, "ωB97M-V": 0.81}, {"member": "Ru(EtCp)₂ [bis(ethylcyclopentadienyl)ruthenium]", "note": "O–H* + Ru(EtCp)₂ → O–Ru(EtCp)* + EtCpH. Somewhere on its path other bonds changed too, or an inhibitor was pushed up.", "r²SCAN+rVV10": 2.86, "rev-vdW-DF2": 2.8, "optB88-vdW": 2.29, "HSE06-D3(BJ)": 3.17, "ωB97M-V": 3.3}, {"member": "Ru(tmm)(CO)₃ [tricarbonyl(trimethylenemethane)ruthenium]", "note": "[CH₃O₃S]* + Ru(tmm)(CO)₃ → [CH₃O₃S]Ru(tmm)(CO)₂* + CO, where the inhibitor's group is in square brackets. Its top is a constrained structure, and no saddle.", "r²SCAN+rVV10": 1.76, "rev-vdW-DF2": 1.84, "optB88-vdW": 1.51, "HSE06-D3(BJ)": 1.78, "ωB97M-V": 1.6}, {"member": "RuO₄ [ruthenium tetroxide]", "note": "[CH₂O₃S]H* + RuO₄ → [CH₂O₃S]ORuO₂(OH)*, where the inhibitor's group is in square brackets.", "r²SCAN+rVV10": 0.89, "rev-vdW-DF2": 1.0, "optB88-vdW": 0.87, "HSE06-D3(BJ)": 0.89}]}, {"quantity": "the whole precursor's adsorption energy on the layer with one molecule missing, in eV", "methods_and_checks": ["Plane-wave PAW DFT on slabs in the DFT code. Learned potentials proposed the structures, r²SCAN+rVV10 converged them, and any other method is a single point on those. Energies have no zero-point terms. Each member has the fastest of its searched reactions, by transition-state theory at 250 °C and 10 Pa, so the sort can change along the series. A product can fall back until its by-product leaves, or until a further step uses it up, which is assumed to take a second. An H atom that splits off an arriving molecule on a metal is assumed not to return. The layer is one packing in a small periodic cell, on an ideal slab, and a missing molecule repeats in every cell. A real layer has a range of gaps, and boundaries and dirt, and can spread aside to make room. A co-reactant can also change it, as by hydrolysing a silane's remaining ligands. So these numbers don't say whether a real film grows. No barrier in a layer has been checked against a measurement. Forty cases on layers were searched again, from another seed and with twice the effort. In r²SCAN+rVV10, 76 bound states moved by 0.06 eV on average (5% of the binding), and three were lower by 0.2 to 0.9 eV. 126 reactions' tops moved by 0.15 eV (13% of their mean distance from the gas's level): 12 were lower by 0.2 to 1.3 eV, and 14 higher by 0.2 to 1.0. So the fastest rate at 250 °C moved over a hundredfold on 17 of 75 faces. Both searches share their potentials and their rules for sites, and can miss the same path. These are calculated steps on ideal slabs, and no forecast of whether or where a film grows, even where the methods agree. A rule that we built on such steps called 22 of 50 published cases of selective deposition rightly (44%), where always saying “no selectivity” gets 25."], "members": [{"member": "Hf(NMe₂)₄ [tetrakis(dimethylamido)hafnium]", "r²SCAN+rVV10": -0.84, "rev-vdW-DF2": -0.66, "optB88-vdW": -1.02, "HSE06-D3(BJ)": -0.83, "ωB97M-V": -0.93}, {"member": "HfCl₄ [hafnium tetrachloride]", "r²SCAN+rVV10": -1.24, "rev-vdW-DF2": -0.89, "optB88-vdW": -1.16, "HSE06-D3(BJ)": -1.26, "ωB97M-V": -1.41}, {"member": "HfCp(NMe₂)₃ [(cyclopentadienyl)tris(dimethylamido)hafnium]", "r²SCAN+rVV10": -0.76, "rev-vdW-DF2": -0.69, "optB88-vdW": -1.05, "HSE06-D3(BJ)": -0.87, "ωB97M-V": -0.81}, {"member": "Mo(CO)₆ [hexacarbonylmolybdenum]", "r²SCAN+rVV10": -0.88, "rev-vdW-DF2": -0.79, "optB88-vdW": -1.11, "HSE06-D3(BJ)": -0.96, "ωB97M-V": -0.91}, {"member": "MoO₂Cl₂ [dichlorodioxomolybdenum]", "r²SCAN+rVV10": -0.71, "rev-vdW-DF2": -0.59, "optB88-vdW": -0.83, "HSE06-D3(BJ)": -0.83, "ωB97M-V": -0.74}, {"member": "Ru(EtCp)₂ [bis(ethylcyclopentadienyl)ruthenium]", "r²SCAN+rVV10": -0.87, "rev-vdW-DF2": -0.79, "optB88-vdW": -1.15, "HSE06-D3(BJ)": -0.95, "ωB97M-V": -0.97}, {"member": "Ru(tmm)(CO)₃ [tricarbonyl(trimethylenemethane)ruthenium]", "r²SCAN+rVV10": -0.83, "rev-vdW-DF2": -0.75, "optB88-vdW": -1.06, "HSE06-D3(BJ)": -0.89, "ωB97M-V": -0.86}, {"member": "RuO₄ [ruthenium tetroxide]", "r²SCAN+rVV10": -0.61, "rev-vdW-DF2": -0.48, "optB88-vdW": -0.67, "HSE06-D3(BJ)": -0.63, "ωB97M-V": -0.58}]}, {"quantity": "the energy of the fastest reaction's top on the layer with one molecule missing, from the reactants, in eV", "methods_and_checks": ["Plane-wave PAW DFT on slabs in the DFT code. Learned potentials proposed the structures, r²SCAN+rVV10 converged them, and any other method is a single point on those. Energies have no zero-point terms. Each member has the fastest of its searched reactions, by transition-state theory at 250 °C and 10 Pa, so the sort can change along the series. A product can fall back until its by-product leaves, or until a further step uses it up, which is assumed to take a second. An H atom that splits off an arriving molecule on a metal is assumed not to return. The layer is one packing in a small periodic cell, on an ideal slab, and a missing molecule repeats in every cell. A real layer has a range of gaps, and boundaries and dirt, and can spread aside to make room. A co-reactant can also change it, as by hydrolysing a silane's remaining ligands. So these numbers don't say whether a real film grows. No barrier in a layer has been checked against a measurement. Forty cases on layers were searched again, from another seed and with twice the effort. In r²SCAN+rVV10, 76 bound states moved by 0.06 eV on average (5% of the binding), and three were lower by 0.2 to 0.9 eV. 126 reactions' tops moved by 0.15 eV (13% of their mean distance from the gas's level): 12 were lower by 0.2 to 1.3 eV, and 14 higher by 0.2 to 1.0. So the fastest rate at 250 °C moved over a hundredfold on 17 of 75 faces. Both searches share their potentials and their rules for sites, and can miss the same path. These are calculated steps on ideal slabs, and no forecast of whether or where a film grows, even where the methods agree. A rule that we built on such steps called 22 of 50 published cases of selective deposition rightly (44%), where always saying “no selectivity” gets 25."], "members": [{"member": "Hf(NMe₂)₄ [tetrakis(dimethylamido)hafnium]", "note": "O–H* + Hf(NMe₂)₄ → O–Hf(NMe₂)₃* + HNMe₂.", "r²SCAN+rVV10": -0.83, "rev-vdW-DF2": -0.6, "optB88-vdW": -1.13, "HSE06-D3(BJ)": -0.76, "ωB97M-V": -0.98}, {"member": "HfCl₄ [hafnium tetrachloride]", "note": "O–H* + HfCl₄ → O–HfCl₃* + HCl.", "r²SCAN+rVV10": -0.36, "rev-vdW-DF2": -0.11, "optB88-vdW": -0.4, "HSE06-D3(BJ)": -0.38, "ωB97M-V": -0.45}, {"member": "HfCp(NMe₂)₃ [(cyclopentadienyl)tris(dimethylamido)hafnium]", "note": "O–H* + HfCp(NMe₂)₃ → O–Hf(C₅H₅)(NMe₂)₂* + HNMe₂.", "r²SCAN+rVV10": -0.35, "rev-vdW-DF2": -0.14, "optB88-vdW": -0.66, "HSE06-D3(BJ)": -0.28, "ωB97M-V": -0.57}, {"member": "Mo(CO)₆ [hexacarbonylmolybdenum]", "note": "Mo(CO)₆ → Mo(CO)₅* + CO.", "r²SCAN+rVV10": 0.62, "rev-vdW-DF2": 0.73, "optB88-vdW": 0.31, "HSE06-D3(BJ)": 0.49, "ωB97M-V": 0.41}, {"member": "MoO₂Cl₂ [dichlorodioxomolybdenum]", "note": "O–H* + MoO₂Cl₂ → O–MoO₂Cl* + HCl.", "r²SCAN+rVV10": 0.23, "rev-vdW-DF2": 0.49, "optB88-vdW": 0.22, "HSE06-D3(BJ)": 0.25, "ωB97M-V": 0.19}, {"member": "Ru(EtCp)₂ [bis(ethylcyclopentadienyl)ruthenium]", "note": "O–H* + Ru(EtCp)₂ → O–Ru(EtCp)* + EtCpH. Its top is a constrained structure, and no saddle.", "r²SCAN+rVV10": 2.06, "rev-vdW-DF2": 2.1, "optB88-vdW": 1.65, "HSE06-D3(BJ)": 2.19, "ωB97M-V": 2.21}, {"member": "Ru(tmm)(CO)₃ [tricarbonyl(trimethylenemethane)ruthenium]", "note": "Ru(tmm)(CO)₃ → Ru(tmm)(CO)₂* + CO. Its product has no bond to the surface, and may desorb.", "r²SCAN+rVV10": 1.2, "rev-vdW-DF2": 1.24, "optB88-vdW": 0.82, "HSE06-D3(BJ)": 1.05, "ωB97M-V": 0.86}, {"member": "RuO₄ [ruthenium tetroxide]", "note": "[CH₂O₃S]H* + RuO₄ → [CH₂O₃S]ORuO₂(OH)*, where the inhibitor's group is in square brackets.", "r²SCAN+rVV10": 0.85, "rev-vdW-DF2": 0.97, "optB88-vdW": 0.85, "HSE06-D3(BJ)": 0.83, "ωB97M-V": 0.92}]}]}